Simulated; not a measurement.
{"material": "P4₂/nmc ZrO₂(001) on Fd-3m MgAl₂O₄(100)", "family": "junctions of semiconductors and insulators", "design": {"substrate": "MgAl2O4", "film": "ZrO2 P4_2/nmc", "fit": 1}, "method": "One abrupt interface between two stoichiometric slabs in vacuum, at 0 K, with the film strained to the substrate. Indices are on the axes of each space group's standard setting. Each crystal was relaxed beforehand in r²SCAN+rVV10 in VASP. The learned potential PET-MAD ranked its faces and endings, and with D3 chose the arrangement, and but for magnetic metals and some other magnets set the film's thinning and inner displacements and each slab's far face, which DFT holds as they are. r²SCAN+rVV10 in our DFT code (PAW, 480 eV, dipole correction) relaxed up to 6 Å on each side of the interface, and the same atoms of each slab alone, for up to three pairs of endings. The values are those of the pair with the highest work of separation less the cost of its two cuts, which is the potential's less what the bare slabs gain in DFT. That pair's bare substrate is then looked up in a table, made once beforehand, of the slabs that this library's calculations relaxed for the same cut of that face. The lowest in the same cell and on the same k-mesh is taken, unless one on another mesh, or in a smaller cell that tiles this one, is clearly lower. Any with more paired anions is passed over. The table's slab is run as it stands, in this cell and on this k-mesh, and here it's 0.78 J/m² lower than the search's own. So the work of separation, the substrate's bare levels and the dipole are that slab's. The bare film is the search's own, and may not be its lowest. The field that carries the joined cell's band edges to the interface is still fitted with the search's own slab. Band edges are those of the unstrained bulk crystals in HSE06, plus any spin–orbit shift, lined up by the atoms' potentials in each slab's middle, and followed to the interface along any field there. The spin–orbit shifts of ZrO₂ are from r²SCAN in VASP.", "check_against_measurements": {"summary": "The valence offsets were compared with published measurements on 103 pairs, whatever face was measured, and the conduction offsets on 40, many of them derived from measured gaps. They were 0.91 and 0.93 eV off (root mean square). Half of the valence offsets were within 0.38 eV, but 19 missed by over 1 eV, and the worst by 3.9 eV. Sorted afterwards, those with a face that is said to be made neutral by a partly filled plane, or with a warning of a field, did no better than predicting no change, and those with a gap of over 6 eV were about 1.2 eV off. The work and the dipole are unchecked. About a fifth of the library was added after this comparison: most of its magnets, ordered alloys and semimetals, every crystal of over 24 atoms, and those with Pr, Nd or a noble gas.", "properties": {"valence offset": {"bar": "missed, with a mean error in a change of 0.92 eV, against a bar of 0.35 and 1.76 for predicting no change", "least_change_taken_as_resolved": "0.95 eV"}, "conduction offset": {"bar": "missed, with a mean error in a change of 0.70 eV, against a bar of 0.35 and 1.42 for predicting no change", "least_change_taken_as_resolved": "0.95 eV"}}}, "known_limit": "Our DFT code often warns that a k-mesh, which is shifted off Γ, lacks the crystal's symmetry. For 107 bulk crystals with that warning, the HSE06 gaps were within 0.1 eV of VASP's. Its effect on the slabs is untested.", "warnings": ["Nothing tests how far the two crystals would react in time, or whether this interface could be grown. Other faces, endings or oxygen contents can give very different values."], "caution": "Some of these results are doubtful; see the notes after them.", "substrate": {"formula": "MgAl2O4", "space_group": "Fd-3m", "lattice_lengths_A": [8.062, 8.062, 8.062], "face": "(100)", "cells_in_the_ending": 1, "outer_planes_before_relaxing": "AlO₂, Mg at 1.1 Å, Al₂O₄ at 2.1 Å (the cut goes through a plane of Al₂O₄, and leaves it partly filled, with AlO₂)", "on_the_relaxed_bare_face": "each element's outermost atom lies at a depth of 0.0 Å for O, 1.0 Å for Al and 1.2 Å for Mg", "hse06_gap_eV": 7.27, "r2scan_rvv10_gap_without_spin_orbit_coupling_eV": 6.22, "spin_orbit_coupling_included": false, "bare_ionisation_energy_eV": 8.99, "bare_electron_affinity_eV": 1.72}, "film": {"formula": "ZrO2", "space_group": "P4_2/nmc", "lattice_lengths_A": [3.596, 3.596, 5.201], "face": "(001)", "cells_in_the_ending": 1, "outer_planes_before_relaxing": "O, Zr at 1.0 Å, O at 2.1 Å, O at 2.6 Å", "on_the_relaxed_bare_face": "each element's outermost atom lies at a depth of 0.0 Å for O and 0.9 Å for Zr", "note": "The lattice lengths are the unstrained crystal's, and the bare levels the strained film's.", "hse06_gap_eV": 5.69, "r2scan_rvv10_gap_without_spin_orbit_coupling_eV": 4.58, "spin_orbit_coupling_included": true, "bare_ionisation_energy_eV": 8.88, "bare_electron_affinity_eV": 3.18}, "fit": "5 cells of ZrO₂(001) on 2 of MgAl₂O₄(100), with [2-10] along [001], in 65.0 Å² and 231 atoms; the film is strained by +0.3% and +0.3% in the plane and +0.1% along its normal", "values": {"valence_offset_eV": 0.92, "conduction_offset_eV": -0.66, "work_of_separation_J_per_m2": 2.14, "shortest_distance_across_A": 1.81, "interface_dipole_eV": 0.8, "alignment": "straddling (type I), with the lower conduction edge in ZrO₂ and the higher valence edge in ZrO₂"}, "standard_errors": {}, "definitions": {"valence_offset_eV": "The film's valence edge less the substrate's.", "conduction_offset_eV": "The film's conduction edge less the substrate's.", "work_of_separation_J_per_m2": "The energy to part the interface into two relaxed slabs, with the film still strained.", "shortest_distance_across_A": "The shortest distance between an atom of the substrate and one of the film.", "interface_dipole_eV": "How far joining raises the film's levels against the substrate's, from where a common vacuum level puts them."}, "search": ["the learned potential PET-MAD, with D3's dispersion, relaxed 32 placings, and has a work of separation of 2.92 J/m² for this one, against its own bare slabs", "MgAl₂O₄ ends, before relaxing and in one cell of its face, in AlO₂, Mg at 1.1 Å, Al₂O₄ at 2.1 Å (the cut goes through a plane of Al₂O₄, and leaves it partly filled, with AlO₂)", "ZrO₂ ends, before relaxing and in one cell of its face, in O, Zr at 1.0 Å, O at 2.1 Å, O at 2.6 Å"], "other_endings": [], "bonding": "shortest distance across 1.81 Å (O–Al, the film's atom first); contacts within 1.17 times their covalent radii and 0.7 Å of both atoms' shortest: O–Al 4.6 per nm² at 1.81–1.95 Å, O–Mg 4.6 per nm² at 1.98–2.00 Å, Zr–O 12.3 per nm² at 2.17–2.63 Å", "structure": {"cell_A": [[5.7, 5.7, 0.0], [-5.7, 5.7, 0.0], [0.0, 0.0, 50.4]], "symbols": "O Al O Mg O O Al Al O O Mg O O Al Al O O Mg O O Al Al O O Mg O O Al Al O O Mg O O Al Al O O Mg O O Al Al O O Mg O O Al Al O O Mg O O Al Al O O Mg O Al O O Al O Mg O O Al Al O O Mg O O Al Al O O Mg O O Al Al O O Mg O O Al Al O O Mg O O Al Al O O Mg O O Al Al O O Mg O O Al Al O O Mg O O Al Al O O Mg O Al O O Zr O O Zr O O Zr O O Zr O O Zr O O Zr O O Zr O O Zr O O Zr O O Zr O O Zr O O Zr O O Zr O O Zr O O Zr O O Zr O O Zr O O Zr O O Zr O O Zr O O Zr O O Zr O O Zr O O Zr O O Zr O O Zr O O Zr O O Zr O O Zr O O Zr O O Zr O O Zr O O Zr O O Zr O O Zr O", "substrate_atoms": 126, "positions_from_the_learned_potential_A": [[1.28, 3.2, 6.76], [-0.04, 3.94, 7.4], [4.09, 4.57, 7.31], [2.75, 3.1, 7.93], [-0.09, 1.12, 9.01], [0.09, 4.37, 9.14], [-1.52, 5.61, 9.05], [-4.35, 5.75, 9.37], [2.71, 4.44, 9.38], [-2.92, 6.97, 9.11], [0.01, 2.7, 10.18], [-4.14, 5.78, 11.18], [-1.61, 5.71, 11.06], [-2.83, 7.15, 11.2], [2.83, 4.28, 11.22], [-1.58, 8.55, 11.3], [1.57, 2.84, 11.32], [-0.06, 5.7, 12.22], [2.85, 4.12, 13.11], [-2.85, 7.28, 13.11], [1.43, 2.85, 13.22], [-1.43, 8.55, 13.22], [0.0, 1.58, 13.33], [-0.0, 9.82, 13.33], [-2.85, 5.7, 14.23], [-1.27, 8.55, 15.13], [1.27, 2.85, 15.13], [-0.0, 4.28, 15.24], [0.0, 1.43, 15.24], [-4.43, 5.7, 15.35], [-1.27, 5.7, 15.35], [-2.85, 8.55, 16.25], [-0.0, 6.97, 17.15], [-0.0, 10.13, 17.15], [-1.43, 5.7, 17.25], [-4.28, 5.7, 17.25], [2.85, 4.43, 17.36], [-2.85, 6.97, 17.36], [-0.0, 8.55, 18.26], [-4.12, 5.7, 19.16], [-1.58, 5.7, 19.16], [-2.85, 7.13, 19.27], [2.85, 4.28, 19.27], [-1.58, 8.55, 19.38], [1.58, 2.85, 19.38], [0.01, 11.35, 20.3], [2.87, 4.09, 21.16], [-2.87, 7.24, 21.19], [1.45, 2.81, 21.27], [-1.44, 8.53, 21.33], [-0.04, 1.58, 21.37], [0.06, 4.13, 21.3], [-2.87, 5.71, 22.44], [-1.31, 8.45, 23.28], [1.31, 2.85, 23.17], [0.17, 4.33, 23.12], [-0.14, 1.46, 23.2], [-4.68, 5.68, 23.5], [-1.15, 5.6, 23.52], [2.74, 2.91, 24.63], [2.7, 4.75, 25.55], [-4.67, 5.59, 25.36], [-4.08, 7.25, 25.6], [1.28, 8.9, 6.76], [-0.04, 9.64, 7.4], [-1.61, 4.57, 7.31], [-2.95, 3.1, 7.93], [-0.09, 6.82, 9.01], [0.09, 10.07, 9.14], [4.18, 5.61, 9.05], [1.35, 5.75, 9.37], [-2.99, 4.44, 9.38], [2.79, 6.97, 9.11], [0.01, 8.4, 10.18], [1.56, 5.78, 11.18], [4.09, 5.71, 11.06], [2.87, 7.15, 11.2], [-2.87, 4.28, 11.22], [-1.58, 2.85, 11.3], [1.57, 8.54, 11.32], [5.64, 5.7, 12.22], [-2.85, 4.12, 13.11], [2.85, 7.28, 13.11], [1.43, 8.55, 13.22], [-1.43, 2.85, 13.22], [0.0, 7.28, 13.33], [-0.0, 4.12, 13.33], [2.85, 5.7, 14.23], [-1.27, 2.85, 15.13], [1.27, 8.55, 15.13], [-0.0, 9.98, 15.24], [-0.0, 7.13, 15.24], [1.27, 5.7, 15.35], [4.43, 5.7, 15.35], [2.85, 8.55, 16.25], [-0.0, 1.27, 17.15], [-0.0, 4.43, 17.15], [4.28, 5.7, 17.25], [1.43, 5.7, 17.25], [-2.85, 4.43, 17.36], [2.85, 6.97, 17.36], [-0.0, 2.85, 18.26], [1.58, 5.7, 19.16], [4.12, 5.7, 19.16], [2.85, 7.13, 19.27], [-2.85, 4.28, 19.27], [-1.58, 2.85, 19.38], [1.58, 8.55, 19.38], [-0.01, 5.72, 20.23], [-2.86, 4.17, 21.2], [2.86, 7.31, 21.13], [1.43, 8.54, 21.32], [-1.44, 2.91, 21.28], [-0.04, 7.25, 21.38], [-0.04, 9.8, 21.49], [2.9, 5.71, 22.15], [-1.17, 3.01, 23.19], [1.31, 8.4, 23.16], [0.08, 9.7, 23.47], [0.02, 7.04, 23.26], [1.36, 5.73, 23.37], [4.14, 6.07, 23.57], [-1.83, 3.95, 24.85], [0.32, 9.61, 25.29], [2.7, 6.36, 24.77], [3.37, 7.87, 25.56], [-0.95, 6.05, 43.64], [0.76, 5.48, 42.69], [1.33, 7.19, 41.76], [-0.96, 6.05, 41.02], [-0.4, 7.76, 40.06], [1.31, 7.2, 39.06], [-0.97, 6.07, 38.44], [0.74, 5.49, 37.44], [1.31, 7.2, 36.4], [-0.97, 6.06, 35.87], [-0.4, 7.77, 34.84], [1.31, 7.2, 33.8], [-0.97, 6.06, 33.27], [0.74, 5.49, 32.24], [1.29, 7.22, 31.16], [-0.96, 6.09, 30.62], [-0.31, 7.75, 29.59], [1.36, 7.12, 28.46], [-0.89, 6.01, 27.9], [0.82, 5.27, 27.06], [1.1, 6.87, 25.75], [2.47, 4.91, 43.64], [4.18, 4.34, 42.69], [4.75, 6.05, 41.76], [2.46, 4.91, 41.02], [3.02, 6.62, 40.06], [4.73, 6.06, 39.06], [2.45, 4.93, 38.44], [4.16, 4.35, 37.44], [4.73, 6.06, 36.4], [2.45, 4.92, 35.87], [3.02, 6.63, 34.84], [4.73, 6.06, 33.8], [2.45, 4.92, 33.27], [4.16, 4.35, 32.24], [4.71, 6.07, 31.21], [2.42, 4.96, 30.69], [3.03, 6.63, 29.65], [4.7, 6.1, 28.63], [2.5, 4.79, 28.12], [4.23, 4.3, 27.01], [5.17, 6.02, 26.18], [-2.09, 2.62, 43.64], [-0.38, 2.06, 42.69], [0.19, 3.77, 41.76], [-2.1, 2.63, 41.02], [-1.54, 4.34, 40.06], [0.17, 3.78, 39.06], [-2.11, 2.65, 38.44], [-0.4, 2.07, 37.44], [0.17, 3.78, 36.4], [-2.11, 2.64, 35.87], [-1.54, 4.35, 34.84], [0.17, 3.78, 33.8], [-2.11, 2.64, 33.27], [-0.4, 2.07, 32.24], [0.18, 3.78, 31.21], [-2.11, 2.64, 30.65], [-1.59, 4.37, 29.6], [0.16, 3.78, 28.6], [-2.2, 2.79, 28.04], [-0.48, 2.15, 27.08], [-0.13, 3.86, 25.89], [1.33, 1.48, 43.64], [-2.66, 6.62, 42.69], [-2.09, 8.33, 41.76], [1.32, 1.49, 41.02], [1.88, 3.2, 40.06], [-2.11, 8.35, 39.06], [1.31, 1.51, 38.44], [-2.68, 6.63, 37.44], [-2.11, 8.34, 36.4], [1.31, 1.5, 35.87], [1.88, 3.21, 34.84], [-2.11, 8.34, 33.8], [1.31, 1.5, 33.27], [-2.68, 6.63, 32.24], [-2.17, 8.37, 31.24], [1.29, 1.49, 30.72], [1.88, 3.2, 29.69], [-2.08, 8.28, 28.69], [1.25, 1.62, 28.17], [-2.71, 6.75, 27.2], [-1.74, 8.19, 26.16], [0.19, 9.47, 43.64], [1.9, 8.9, 42.69], [-3.23, 4.91, 41.76], [0.18, 9.47, 41.02], [-4.96, 5.48, 40.06], [-3.25, 4.92, 39.06], [0.17, 9.49, 38.44], [1.88, 8.91, 37.44], [-3.25, 4.92, 36.4], [0.17, 9.48, 35.87], [-4.96, 5.49, 34.84], [-3.25, 4.92, 33.8], [0.17, 9.48, 33.27], [1.88, 8.91, 32.24], [-3.24, 4.9, 31.23], [0.14, 9.48, 30.64], [-4.98, 5.52, 29.64], [-3.2, 5.21, 28.72], [0.29, 9.46, 28.03], [1.73, 8.57, 26.79], [-3.14, 4.86, 26.03]], "relaxed_positions_A": [[1.28, 3.2, 6.76], [-0.04, 3.94, 7.4], [4.09, 4.57, 7.31], [2.75, 3.1, 7.93], [-0.09, 1.12, 9.01], [0.09, 4.37, 9.14], [-1.52, 5.61, 9.05], [-4.35, 5.75, 9.37], [2.71, 4.44, 9.38], [-2.92, 6.97, 9.11], [0.01, 2.7, 10.18], [-4.14, 5.78, 11.18], [-1.61, 5.71, 11.06], [-2.83, 7.15, 11.2], [2.83, 4.28, 11.22], [-1.58, 8.55, 11.3], [1.57, 2.84, 11.32], [-0.06, 5.7, 12.22], [2.85, 4.12, 13.11], [-2.85, 7.28, 13.11], [1.43, 2.85, 13.22], [-1.43, 8.55, 13.22], [0.0, 1.58, 13.33], [0.0, 9.82, 13.33], [-2.85, 5.7, 14.23], [-1.27, 8.55, 15.13], [1.27, 2.85, 15.13], [0.0, 4.28, 15.24], [0.0, 1.43, 15.24], [-4.43, 5.7, 15.35], [-1.27, 5.7, 15.35], [-2.85, 8.55, 16.25], [0.0, 6.97, 17.15], [0.0, 10.13, 17.15], [-1.43, 5.7, 17.25], [-4.28, 5.7, 17.25], [2.85, 4.43, 17.36], [-2.85, 6.97, 17.36], [0.0, 8.55, 18.26], [-4.12, 5.7, 19.16], [-1.58, 5.7, 19.16], [-2.85, 7.13, 19.27], [2.85, 4.28, 19.27], [-1.58, 8.55, 19.38], [1.58, 2.85, 19.38], [0.01, 11.35, 20.3], [2.86, 4.09, 21.17], [-2.87, 7.24, 21.2], [1.45, 2.82, 21.27], [-1.44, 8.52, 21.33], [-0.04, 1.58, 21.38], [0.06, 4.13, 21.31], [-2.87, 5.72, 22.44], [-1.31, 8.46, 23.28], [1.31, 2.85, 23.18], [0.17, 4.32, 23.14], [-0.14, 1.46, 23.21], [-4.67, 5.68, 23.5], [-1.15, 5.6, 23.53], [2.73, 2.91, 24.64], [2.69, 4.76, 25.56], [-4.67, 5.58, 25.37], [-4.09, 7.25, 25.61], [1.28, 8.9, 6.76], [-0.04, 9.64, 7.4], [-1.61, 4.57, 7.31], [-2.95, 3.1, 7.93], [-0.09, 6.82, 9.01], [0.09, 10.07, 9.14], [4.18, 5.61, 9.05], [1.35, 5.75, 9.37], [-2.99, 4.44, 9.38], [2.79, 6.97, 9.11], [0.01, 8.4, 10.18], [1.56, 5.78, 11.18], [4.09, 5.71, 11.06], [2.87, 7.15, 11.2], [-2.87, 4.28, 11.22], [-1.58, 2.85, 11.3], [1.57, 8.54, 11.32], [5.64, 5.7, 12.22], [-2.85, 4.12, 13.11], [2.85, 7.28, 13.11], [1.43, 8.55, 13.22], [-1.43, 2.85, 13.22], [0.0, 7.28, 13.33], [0.0, 4.12, 13.33], [2.85, 5.7, 14.23], [-1.27, 2.85, 15.13], [1.27, 8.55, 15.13], [0.0, 9.98, 15.24], [0.0, 7.13, 15.24], [1.27, 5.7, 15.35], [4.43, 5.7, 15.35], [2.85, 8.55, 16.25], [0.0, 1.27, 17.15], [0.0, 4.43, 17.15], [4.28, 5.7, 17.25], [1.43, 5.7, 17.25], [-2.85, 4.43, 17.36], [2.85, 6.97, 17.36], [0.0, 2.85, 18.26], [1.58, 5.7, 19.16], [4.12, 5.7, 19.16], [2.85, 7.13, 19.27], [-2.85, 4.28, 19.27], [-1.58, 2.85, 19.38], [1.58, 8.55, 19.38], [-0.01, 5.72, 20.24], [-2.86, 4.16, 21.2], [2.86, 7.31, 21.14], [1.43, 8.54, 21.33], [-1.44, 2.91, 21.29], [-0.04, 7.25, 21.38], [-0.04, 9.8, 21.49], [2.9, 5.7, 22.16], [-1.17, 3.01, 23.2], [1.31, 8.41, 23.17], [0.07, 9.71, 23.47], [0.02, 7.05, 23.27], [1.36, 5.73, 23.37], [4.14, 6.06, 23.58], [-1.84, 3.94, 24.86], [0.32, 9.61, 25.29], [2.7, 6.36, 24.78], [3.37, 7.86, 25.58], [-0.96, 6.05, 43.64], [0.75, 5.48, 42.7], [1.32, 7.19, 41.77], [-0.97, 6.06, 41.03], [-0.42, 7.77, 40.06], [1.3, 7.21, 39.06], [-0.98, 6.08, 38.45], [0.73, 5.5, 37.44], [1.3, 7.21, 36.41], [-0.98, 6.07, 35.88], [-0.41, 7.78, 34.84], [1.3, 7.21, 33.81], [-0.98, 6.07, 33.28], [0.73, 5.5, 32.24], [1.3, 7.23, 31.16], [-0.96, 6.09, 30.62], [-0.32, 7.76, 29.6], [1.35, 7.12, 28.45], [-0.9, 6.01, 27.9], [0.82, 5.28, 27.07], [1.1, 6.87, 25.75], [2.46, 4.91, 43.64], [4.17, 4.34, 42.7], [4.74, 6.05, 41.77], [2.45, 4.92, 41.03], [3.01, 6.63, 40.06], [4.72, 6.07, 39.06], [2.44, 4.94, 38.45], [4.15, 4.36, 37.44], [4.72, 6.07, 36.41], [2.44, 4.93, 35.88], [3.01, 6.64, 34.84], [4.72, 6.07, 33.81], [2.44, 4.93, 33.28], [4.15, 4.36, 32.24], [4.71, 6.07, 31.21], [2.42, 4.96, 30.7], [3.02, 6.63, 29.66], [4.69, 6.12, 28.63], [2.5, 4.78, 28.13], [4.23, 4.29, 27.01], [5.18, 6.01, 26.2], [-2.1, 2.63, 43.64], [-0.39, 2.06, 42.7], [0.18, 3.77, 41.77], [-2.11, 2.64, 41.03], [-1.56, 4.35, 40.06], [0.16, 3.79, 39.06], [-2.12, 2.66, 38.45], [-0.41, 2.08, 37.44], [0.16, 3.79, 36.41], [-2.12, 2.65, 35.88], [-1.55, 4.36, 34.84], [0.16, 3.79, 33.81], [-2.12, 2.65, 33.28], [-0.41, 2.08, 32.24], [0.18, 3.79, 31.2], [-2.1, 2.64, 30.66], [-1.59, 4.37, 29.6], [0.16, 3.78, 28.59], [-2.2, 2.8, 28.05], [-0.49, 2.15, 27.08], [-0.13, 3.87, 25.88], [1.32, 1.49, 43.64], [-2.67, 6.62, 42.7], [-2.1, 8.33, 41.77], [1.31, 1.5, 41.03], [1.87, 3.21, 40.06], [-2.12, 8.35, 39.06], [1.3, 1.52, 38.45], [-2.69, 6.64, 37.44], [-2.12, 8.35, 36.41], [1.3, 1.51, 35.88], [1.87, 3.22, 34.84], [-2.12, 8.35, 33.81], [1.3, 1.51, 33.28], [-2.69, 6.64, 32.24], [-2.16, 8.37, 31.23], [1.29, 1.49, 30.73], [1.87, 3.2, 29.7], [-2.09, 8.27, 28.69], [1.24, 1.62, 28.18], [-2.72, 6.75, 27.22], [-1.74, 8.18, 26.16], [0.18, 9.47, 43.64], [1.89, 8.9, 42.7], [-3.24, 4.91, 41.77], [0.17, 9.48, 41.03], [-4.98, 5.49, 40.06], [-3.26, 4.93, 39.06], [0.16, 9.5, 38.45], [1.87, 8.92, 37.44], [-3.26, 4.93, 36.41], [0.16, 9.49, 35.88], [-4.97, 5.5, 34.84], [-3.26, 4.93, 33.81], [0.16, 9.49, 33.28], [1.87, 8.92, 32.24], [-3.24, 4.91, 31.23], [0.15, 9.49, 30.65], [-4.98, 5.53, 29.65], [-3.21, 5.21, 28.72], [0.28, 9.46, 28.04], [1.72, 8.58, 26.8], [-3.14, 4.86, 26.04]], "largest_force_eV_per_A": 0.048}, "notes_on_the_results": {"warnings": ["MgAl₂O₄'s bare levels, and so the dipole, are those of its partly filled plane, and may be far from a real surface's. So may the line-up, where the crystals hardly bond.", "The joined cell has rearranged, moving an atom of O in MgAl₂O₄ by 2.7 Å, and another search could end elsewhere.", "Alone, the slab of MgAl₂O₄ has rearranged, moving an atom of O by 2.8 Å. Its bare levels are that slab's, and the work is measured against it.", "The method joins the film to the table's slab again only where under 0.5 J/m² of work is left, so this joined cell is the search's own, and may not be the lowest. A lower one would have a higher work, and could have another line-up and dipole.", "The comparison with measurements had each search's own bare slabs and joined cell, so it doesn't test a work that is found this way."]}, "run_times": ["structure search with the learned potential PET-MAD and D3 (231 atoms): 629 s on 16 vCPUs (Intel Xeon).", "r²SCAN+rVV10 potentials and edges of a bulk crystal in our DFT code, 2 runs (6 to 14 atoms): 4 s each on 16 vCPUs (AMD EPYC).", "HSE06 band edges of a bulk crystal in our DFT code, 2 runs (6 to 14 atoms): 6 to 11 s each on 16 vCPUs (AMD EPYC, Intel Xeon).", "r²SCAN+rVV10 relaxation of a slab in our DFT code, 3 runs (105 to 231 atoms): 46 to 303 s each on 16 vCPUs (AMD EPYC).", "r²SCAN+rVV10 single point of a slab in our DFT code, 3 runs (105 to 231 atoms): 72 to 353 s each on 16 vCPUs (AMD EPYC).", "r²SCAN+rVV10 single point of the table's slab in our DFT code (126 atoms): 104 s on 16 vCPUs (Intel Xeon).", "HSE06 band edges of MgAl₂O₄, at listed points and over the zone, in our DFT code (14 atoms): 17 s on 16 vCPUs (AMD EPYC).", "HSE06 band edges of ZrO₂, at listed points and over the zone, in our DFT code (6 atoms): 6 s on 16 vCPUs (Intel Xeon)."]}